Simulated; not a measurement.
{"formula": "Zr3AgGa3", "space_group": "C2/m", "property": "orbital make-up of the electronic states", "method": {"name": "r²SCAN, with Löwdin's projections of the states", "program": "our DFT code", "known_error": "In our tests on 61 crystals, our DFT code and VASP agreed within 0.05 eV on a centre and 1 point on a share nine times in ten, but another choice of orbitals often changes a share by 10 to 60% of itself, and typically moves a centre by 0.1 eV, or by 0.3 for an early metal's d and 0.7 for a metal's p."}, "notes": ["Our DFT code projects the states on free atoms' orbitals, made orthogonal by Löwdin's method, and our own script averages over energy, so counts and shares are approximate.", "A shell's centre is the mean energy of the middle 80% of its filled states, over all its element's atoms, and its marks are the means around their 10% and 90% points. Its count includes its share of the bonds, so a formally empty shell has one too.", "Energies are from the Fermi level, and states are counted down to −12 eV, or −17 for Zr 4d, Ga 4s and Ga 4p. A shell may have gaps between its marks, so its centre is a mean and needn't be a level. Weight in a distant band can pull a mark far out, and the centre too.", "Densities of states are of both spins, and are converged to about 5%, except beside narrow peaks and in dips. Those at the Fermi level are averaged over about 0.1 eV, so beside a steep edge they take in its tail.", "The rest of the states lies in shells that aren't named, such as most elements' outer s, or in no orbital, as between the atoms. Most metals' empty p shells aren't projected on, so their neighbours' counts and shares take in part of that weight."], "values": {"filled_shells": {"Zr 4d": {"electrons_per_atom": 3.0, "centre_eV": -1.58, "lower_mark_eV": -5.3, "upper_mark_eV": -0.3}, "Ag 4d": {"electrons_per_atom": 9.6, "centre_eV": -5.57, "lower_mark_eV": -6.4, "upper_mark_eV": -4.4}, "Ga 4s": {"electrons_per_atom": 1.1, "centre_eV": -6.73, "lower_mark_eV": -8.9, "upper_mark_eV": -2.9}, "Ga 4p": {"electrons_per_atom": 2.5, "centre_eV": -2.49, "lower_mark_eV": -6.4, "upper_mark_eV": -0.7}}, "states_at_the_fermi_level_per_eV_per_atom": 0.56, "mean_states_per_eV_per_atom_in_ranges_from_the_fermi_level": {"−1.5 to 0 eV": 0.83, "−0.3 to 0 eV": 0.61, "0 to 0.3 eV": 0.48, "0 to 1.5 eV": 0.45}, "shares_at_the_fermi_level_percent": {"Zr 4d": 78, "Ga 4p": 13, "Ag 4d": 2, "Ga 4s": 1, "the rest": 5}, "states_at_the_fermi_level_per_eV_per_atom_of_its_element": {"Zr 4d": 1.02, "Ag 4d": 0.096, "Ga 4s": 0.008, "Ga 4p": 0.17}}, "structure": {"cell": {"a": 10.434, "b": 4.058, "c": 13.275, "beta": 109.57}, "sites": [["Zr", "4i", 0.0146, 0, 0.3693], ["Zr", "4i", 0.1102, 0, 0.922], ["Zr", "4i", 0.2383, 0, 0.221], ["Ag", "4i", 0.2671, 0, 0.6013], ["Ga", "4i", 0.3799, 0, 0.4488], ["Ga", "4i", 0.3856, 0, 0.9272], ["Ga", "4i", 0.4811, 0, 0.775]], "relaxed_in": "r²SCAN", "starting_structure": "a guess, made by putting other elements into a known structure and scaling its cell"}, "ground_state": {"method": "r²SCAN", "program": "our DFT code", "energy_above_hull_meV_per_atom": 77, "magnetic_order": "none"}, "notes_on_the_results": {"notes": ["Within 1.5 eV of the Fermi level the density of states, per eV and atom and averaged over about 0.1 eV, is highest (1.09) at −1.05 eV. It stays above half of that from −1.93 to +0.03 eV, which reaches beyond those 1.5 eV. Within 1.5 eV of the Fermi level it is lowest (0.32) at +1.20 eV."]}, "run_times": {"this_property": ["Our DFT code, r²SCAN single point with density of states (14 atoms, 10×10×10 k-mesh, 18×18×18 k-mesh for the density of states): 6.4 min on 16 vCPUs (Intel Xeon)."]}}